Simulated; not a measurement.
{"formula": "Sr2CmSbO6", "space_group": "P2_1/c", "property": "Bader charges", "method": {"name": "r²SCAN, with Bader's analysis of the density", "program": "our DFT code", "known_error": "In our tests on over 100 crystals, our DFT code's and VASP's mean charges of an element differed by 0.01 e in the median, and by about 0.3 e at most, in perchlorates, where our DFT code's match a calculation with all the electrons."}, "notes": ["A Bader charge is not an oxidation state: in a salt it's usually smaller, and in an alloy it also counts how the atoms share the space.", "Our own script averages the atoms' charges, and gives any maximum of the density on a bond between two like atoms of a non-metal or metalloid to those atoms.", "The values leave out spin–orbit coupling.", "The remaining notes are on the crystal's structure and ground state.", "Nearly all the compounds of Cm from which the hull is built are copies of like elements' compounds, so a missing competing phase is likelier than usual.", "The gap in r²SCAN is typically 20 to 30% too narrow, by our tests.", "With spin–orbit coupling a gap in r²SCAN is usually too narrow, so it needn't be nearer the real one than the gap without.", "r²SCAN can choose the wrong magnetic order, or give one to a crystal that really has none."], "structure": {"cell": {"a": 5.87, "b": 5.973, "c": 10.184, "beta": 124.86}, "sites": [["Sr", "4e", 0.2606, 0.0406, 0.7502], ["Cm", "2a", 0, 0, 0], ["Sb", "2d", 0.5, 0, 0.5], ["O", "4e", 0.1825, 0.0292, 0.2701], ["O", "4e", 0.272, 0.6912, 0.0441], ["O", "4e", 0.3627, 0.2274, 0.0494]], "relaxed_in": "r²SCAN", "starting_structure": "a guess, made by putting other elements into another crystal's structure, with its cell estimated from like compounds, by learned potentials and a fit to DFT's volumes"}, "values": {"mean_charges_e": {"Sr": 1.62, "Cm": 2.08, "Sb": 3.03, "O": -1.39}, "mean_basin_volumes_Å3": {"Sr": 16.8, "Cm": 16.8, "Sb": 9.0, "O": 14.5}}, "ground_state": {"method": "r²SCAN", "program": "our DFT code", "energy_above_hull_meV_per_atom": 0, "magnetic_order": "antiferromagnetic"}, "run_times": {"this_property": ["Our DFT code, r²SCAN single point with Bader charges (20 atoms, 140 k-points, spin-polarised): 62 s on 16 vCPUs (Intel Xeon)."]}}